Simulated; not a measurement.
{"formula": "FrGa(SeO4)2", "space_group": "C2/m", "property": "band gap", "method": {"name": "HSE06, without phonons or spin–orbit coupling, but for the values that name the coupling", "program": "dft", "known_error": "In our tests on crystals other than halides to which it gave 4 to 6 eV, HSE06 missed 14 measured band gaps by 0.4 eV on average, nearly always too narrow, and 28 edges of absorption by as much, either way."}, "notes": ["The change that spin–orbit coupling makes to the gap is from HSE06 made self-consistent with it.", "Coordinates of k are in the reciprocal axes of the conventional cell.", "The remaining notes are on the crystal's structure and ground state.", "Nearly all the compounds of Fr from which the hull is built are copies of like elements' compounds, so a missing competing phase is likelier than usual."], "structure": {"cell": {"a": 8.331, "b": 5.395, "c": 8.989, "beta": 96.88}, "sites": [["Fr", "2a", 0, 0, 0], ["Ga", "2c", 0, 0, 0.5], ["Se", "4i", 0.3784, 0, 0.6731], ["O", "4i", 0.235, 0, 0.5301], ["O", "4i", 0.3195, 0, 0.8379], ["O", "8j", 0.0048, 0.253, 0.3407]], "relaxed_in": "r²SCAN", "starting_structure": "a guess, made by putting other elements into another crystal's structure, with its cell estimated from like compounds, by learned potentials and a fit to DFT's volumes"}, "values": {"band_gap_eV": 5.01, "gap_type": "indirect", "valence_top_at": "zone-boundary point k = (1, 0, −0.5)", "conduction_bottom_at": "Γ", "least_direct_gap_eV": 5.1, "least_direct_gap_at": "Γ", "band_gap_with_spin_orbit_eV": 5.0, "least_direct_gap_with_spin_orbit_eV": 5.1}, "ground_state": {"method": "r²SCAN", "program": "dft", "energy_above_hull_meV_per_atom": 0, "band_gap_eV": 3.74, "band_gap_with_spin_orbit_eV": 3.74, "magnetic_order": "none"}, "run_times": {"this_property": ["HSE06 single point with band energies (12 atoms, 30 k-points, bands at 4 k-points): 23 s on 16 vCPUs (Intel Xeon).", "HSE06 single point (12 atoms, 18 k-points): 10 s on 16 vCPUs (Intel Xeon).", "HSE06+SOC single point (12 atoms, 18 k-points): 94 s on 32 vCPUs (Intel Xeon).", "Together these used 59 vCPU-minutes."]}}